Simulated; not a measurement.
{"property": "segregation of a dopant, solute or vacancy to a planar fault", "host": "Cu", "host_structure": "fcc", "fault": "top of the slip by 1/6[1 1 -2] on (1 1 1)", "guest": "Ge on a site of Cu", "series": ["Guests on sites of Cu at the top of the slip by 1/6[1 1 -2] on (1 1 1) in fcc Cu"], "definition": "A segregation energy is that of the cell with the guest at a site, less that with it at the reference, 11.4 Å from the fault's middle. A negative one means that the fault binds the guest. The crystal has slipped by 0.53 of the vector, where its energy is highest, so a negative one lowers the barrier to slip.", "method": "r²SCAN, with plane waves and PAW, in a fixed periodic cell of 132 sites, in which the faults lie 23 Å apart and the guest 8.8 Å from its images. The learned potential PET-MAD, which knows no charge, relaxed 15 starts, with the guest or its neighbours pushed off each site. r²SCAN relaxed every atom, from each ideal site, keeping each start's symmetry, with each atomic plane's centre held sideways. The plane waves faded out smoothly about a cutoff of 450 eV, with Gaussian smearing of 0.2 eV, and energies are taken to zero width. It was relaxed on 4×4×1 k-points, and its energy is on 7×7×2. The DFT code's search for lower electronic states ran on each final structure, on the coarser mesh, and included magnetic ones. PBEsol and RPBE repeated the main sites as single points on r²SCAN's structures, at 360 and 360 eV. The structures were scaled by 0.997 for PBEsol and 1.027 for RPBE, which brings the pure host to that functional's own volume. There is no spin–orbit coupling, and no vibration or temperature. Neighbours are listed out to 3.08 Å, or to 1.22 times the nearest one's distance if that is more.", "known_errors": "These segregation energies haven't been checked against measurements. Wider or longer cells, or denser k-meshes, moved the energies of ten substitutional solutes in nonmagnetic elemental metals by 0.005 eV (5%) on average, and at most by 0.02. Larger cells weren't tried in compounds. A search with three times the starts and no symmetry changed one of 13 cases drawn at random, none of them an interstitial, by over 0.01 eV. That was Ni in TiN, by 0.06, which can leave its site in several directions. A metal's expansion is an estimate, corrected by the finer mesh's stress and a guessed stiffness, and can differ by 0.05 Å from its relaxed structure's.", "segregation_energy_on_the_site_nearest_the_fault's_middle_eV": {"r2SCAN": -0.088, "PBEsol": -0.094, "RPBE": -0.073}, "agreement": "The methods agree on the sign. They span 0.021, or 25% of their mean size.", "sites": [{"height_ang": -1.06, "segregation_energy_eV": {"r2SCAN": -0.088, "PBEsol": -0.094, "RPBE": -0.073}, "r2SCAN": {"without_the_guest": {"neighbours_ang": "2 Cu at 2.471, 9 Cu at 2.529, 1 Cu at 3.018, 1 Cu at 3.081", "bader_charge_e": 0.0}, "neighbours_ang": "2 Cu at 2.492, 4 Cu at 2.546, 3 Cu at 2.553, 2 Cu at 2.557, 1 Cu at 3.049", "move_off_the_site_ang": 0.01, "bader_charge_e": -0.04, "segregation_on_the_coarser_mesh_eV": -0.09}}, {"height_ang": -3.13, "segregation_energy_eV": {"r2SCAN": -0.021, "PBEsol": -0.024, "RPBE": -0.014}, "r2SCAN": {"without_the_guest": {"neighbours_ang": "12 Cu at 2.529", "bader_charge_e": 0.0}, "neighbours_ang": "6 Cu at 2.549, 3 Cu at 2.555, 3 Cu at 2.560", "move_off_the_site_ang": 0.01, "bader_charge_e": -0.04, "segregation_on_the_coarser_mesh_eV": -0.033}}, {"height_ang": -5.19, "segregation_energy_eV": {"r2SCAN": -0.003}, "r2SCAN": {"without_the_guest": {"neighbours_ang": "12 Cu at 2.528", "bader_charge_e": 0.0}, "neighbours_ang": "6 Cu at 2.548, 6 Cu at 2.557", "move_off_the_site_ang": 0.0, "bader_charge_e": -0.04, "segregation_on_the_coarser_mesh_eV": -0.012}}, {"height_ang": -9.32, "segregation_energy_eV": {"r2SCAN": 0.0}, "r2SCAN": {"without_the_guest": {"neighbours_ang": "12 Cu at 2.528", "bader_charge_e": 0.0}, "neighbours_ang": "6 Cu at 2.548, 6 Cu at 2.557", "move_off_the_site_ang": 0.0, "bader_charge_e": -0.04, "segregation_on_the_coarser_mesh_eV": -0.003}}, {"height_ang": -11.39, "role": "the reference", "stands_at_eV": 0.0, "r2SCAN": {"without_the_guest": {"neighbours_ang": "12 Cu at 2.528", "bader_charge_e": 0.0}, "neighbours_ang": "6 Cu at 2.548, 6 Cu at 2.557", "move_off_the_site_ang": 0.0, "bader_charge_e": -0.04}}], "change_in_the_fault's_energy_for_each_percent_of_those_sites_mJ_per_m2": {"about": "It's an estimate for dilute guests spread at random, with no segregation. One part sums the energies on the 6 atomic planes of Cu nearest the fault, and is uncertain by about 0.9, from the reference alone. The other is from the fault's own stress, as each per cent changes the lattice by +0.105%, taken as alike along all axes.", "r2SCAN": -5.6, "its_parts": {"from_the_sites": -6.4, "from_the_lattice": 0.9}}, "relaxation_volume_at_the_reference_from_the_cell's_pressure_r2SCAN_ang3": 3.6, "clean_fault_r2SCAN": {"energy_mJ_per_m2": 187, "expansion_along_the_normal_ang": 0.06, "volume_for_each_site_ang3": 11.46}, "perfect_crystal_r2SCAN": {"space_group": "Fm-3m (225)", "unstrained_cell_to_which_the_indices_refer": {"a_ang": 3.576, "b_ang": 3.576, "c_ang": 3.576, "alpha": 90.0, "beta": 90.0, "gamma": 90.0}, "bulk_modulus_at_fixed_shape_and_sites_GPa": 162}, "structures_r2SCAN": {"about": "The atoms are those nearest the guest, in Å from it, with z along the fault's normal.", "cell_ang": [[7.585, -4.379, 0.0], [0.0, 8.759, 0.0], [-0.594, -0.343, 22.775]], "at_a_height_of_-1.06_ang": ["Ge 0.000 0.000 0.000", "Cu -0.589 1.125 2.144", "Cu 0.679 -1.073 2.144", "Cu 1.277 -2.200 0.001", "Cu -1.267 2.206 0.001", "Cu -1.273 -2.206 0.002", "Cu -2.547 0.000 0.002", "Cu -1.271 -0.734 -2.085", "Cu 1.284 2.208 0.005", "Cu 2.554 0.007 0.005", "Cu 0.007 1.475 -2.088", "Cu 1.281 -0.732 -2.088", "Cu -1.873 -1.081 2.150", "Cu 1.960 1.132 2.154", "Cu 0.004 -2.928 -2.081", "Cu -2.533 1.468 -2.081", "Cu 2.542 1.468 -2.078", "Cu -0.594 -3.265 2.133", "Cu -3.124 1.119 2.133", "Cu 3.210 -1.072 2.137", "Cu 0.677 3.316 2.137", "Cu -0.589 -0.340 4.204", "Cu -1.854 3.308 2.133", "Cu 1.938 -3.259 2.133", "Cu -3.787 -2.186 0.001", "Cu 0.007 -4.378 0.002", "Cu -3.788 2.195 0.002", "Cu -1.261 3.654 -2.072", "Cu 2.534 -2.919 -2.072", "Cu 3.800 -0.728 -2.072"], "at_the_reference": ["Ge 0.000 0.000 0.000", "Cu 1.274 2.207 0.000", "Cu 2.548 0.000 0.000", "Cu -1.274 -2.207 0.000", "Cu -2.548 0.000 0.000", "Cu 1.274 -2.207 0.000", "Cu -1.274 2.207 0.000", "Cu -1.275 -0.736 -2.091", "Cu -1.275 0.736 2.091", "Cu 0.000 1.472 -2.091", "Cu 0.000 -1.472 2.091", "Cu 1.275 -0.736 -2.091", "Cu 1.275 0.736 2.091", "Cu -2.537 -1.465 2.083", "Cu 2.537 1.465 -2.083", "Cu 2.538 -1.465 2.083", "Cu 0.000 -2.930 -2.083", "Cu 0.000 2.930 2.083", "Cu -2.538 1.465 -2.083", "Cu 3.793 2.190 0.000", "Cu 0.000 4.379 0.000", "Cu 3.793 -2.190 0.000", "Cu 3.795 -0.730 -2.074", "Cu -1.265 -3.651 2.074", "Cu 1.265 3.651 -2.074", "Cu -3.795 0.730 2.074", "Cu -2.530 2.921 2.074", "Cu -1.265 3.651 -2.074", "Cu 1.265 -3.651 2.074", "Cu 2.530 -2.921 -2.074"]}, "run_times": ["r²SCAN relaxation of the perfect crystal, in the DFT code (1 atoms): 12 s on 8 vCPUs (AMD EPYC).", "r²SCAN single points of the perfect crystal, in the DFT code (11 atoms): 170 s on 8 vCPUs (AMD EPYC).", "r²SCAN relaxations and single points along a slip, in the DFT code, 2 runs (11 atoms): 108 to 1,056 s each on 16 vCPUs (AMD EPYC).", "a search of a guest's sites and forms on the learned potential PET-MAD (132 atoms): 77 s on 16 vCPUs (AMD EPYC).", "r²SCAN runs of the wide cell without a guest, in the DFT code, 2 runs (132 atoms): 87 to 477 s each on 16 vCPUs (AMD EPYC).", "r²SCAN relaxation and single point of a guest at one site, in the DFT code, 5 runs (132 atoms): 748 to 1,100 s each on 16 vCPUs (AMD EPYC).", "PBEsol search for the perfect crystal's volume, in the DFT code (1 atoms): 4 s on 8 vCPUs (AMD EPYC).", "PBEsol single points on r²SCAN's structures, in the DFT code, 3 runs (132 atoms): 335 to 587 s each on 16 vCPUs (AMD EPYC).", "RPBE search for the perfect crystal's volume, in the DFT code (1 atoms): 6 s on 8 vCPUs (AMD EPYC).", "RPBE single points on r²SCAN's structures, in the DFT code, 3 runs (132 atoms): 391 to 613 s each on 16 vCPUs (AMD EPYC)."]}